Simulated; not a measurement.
{"formula": "Nb2WS6", "space_group": "C2/m", "property": "Bader charges", "method": {"name": "r²SCAN+rVV10, with Bader's analysis of the density", "program": "our DFT code", "known_error": "In our tests on over 100 crystals, our DFT code's and VASP's mean charges of an element differed by 0.01 e in the median, and by about 0.3 e at most, in perchlorates, where our DFT code's match a calculation with all the electrons."}, "notes": ["Sites are numbered by element in the order of the structure's list, and are given only where an element's atoms differ by 0.05 e or more.", "A Bader charge is not an oxidation state: in a salt it's usually smaller, and in an alloy it also counts how the atoms share the space.", "Our own script averages the atoms' charges, and gives any maximum of the density on a bond between two like atoms of a non-metal or metalloid to those atoms.", "Electrons between the atoms, as in an electride, count as an atom's unless the density has a maximum there.", "The values leave out spin–orbit coupling."], "structure": {"cell": {"a": 15.616, "b": 3.354, "c": 7.097, "beta": 109.64}, "sites": [["W", "2a", 0, 0, 0], ["Nb", "4i", 0.35, 0, 0.7007], ["S", "4i", 0.1667, 0, 0.0685], ["S", "4i", 0.172, 0, 0.5699], ["S", "4i", 0.5088, 0, 0.7547]], "relaxed_in": "r²SCAN+rVV10", "starting_structure": "a guess, made by putting other elements into a known structure and scaling its cell"}, "values": {"mean_charges_e": {"Nb": 1.87, "W": 1.33, "S": -0.84}, "charges_of_unlike_sites_e": {"S1": -0.82, "S2": -0.9, "S3": -0.81}, "mean_basin_volumes_Å3": {"W": 13.6, "Nb": 11.7, "S": 23.0}}, "ground_state": {"method": "r²SCAN+rVV10", "program": "our DFT code", "energy_above_hull_meV_per_atom": 113, "magnetic_order": "none"}, "run_times": {"this_property": ["Our DFT code, r²SCAN+rVV10 single point with Bader charges (9 atoms, 525 k-points): 9 s on 16 vCPUs (AMD EPYC)."]}}